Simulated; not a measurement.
{"formula": "Eu4AsS3", "space_group": "I4/mmm", "property": "magnetic ground state among collinear orders", "method": {"name": "r²SCAN+rVV10", "program": "dft", "known_error": "On compounds whose moments are Eu's in our tests, it told rightly whether a magnet has a net moment or is an antiferromagnet in 40 of 65, gave a net moment to 25 of the 51 antiferromagnets, and gave moments to all 6 that have no magnetic order. Its competing phases and elements may have used any of our builds. Put on one zero, their energies agreed within 0.13 meV per atom in nine of ten, but about one magnetic run in fifty ended in another state."}, "notes": ["The moments are spins alone, and a site's is that within a sphere whose radius is about 0.4 of its atom's shortest bond.", "A label such as Eu1 counts that element's sites, in the structure's order.", "The polarisation is averaged over about 0.1 eV.", "r²SCAN can make the volume of a compound of divalent Eu 5% too small."], "caution": "Some of these results are doubtful; see the notes after them.", "structure": {"cell": {"a": 5.891, "c": 11.771}, "sites": [["Eu", "4c", 0, 0.5, 0], ["Eu", "4e", 0, 0, 0.252], ["As", "2a", 0, 0, 0], ["S", "2b", 0, 0, 0.5], ["S", "4d", 0, 0.5, 0.25]], "relaxed_in": "r²SCAN+rVV10", "starting_structure": "a guess, made by putting other elements into another crystal's structure, and relaxing or resizing it with learned potentials"}, "values": {"magnetic_order": "ferromagnetic", "kind_of_order_is_decided_in_this_method": true, "net_moment_μB_per_formula_unit": 27.0, "magnetisation_T": 1.54, "site_moments_μB": {"Eu1": 6.65, "Eu2": 6.69, "As": -0.16, "S1": -0.09, "S2": -0.08}, "spin_polarisation_at_fermi_level_percent": 100, "whole_band_gap_of_the_insulating_spin_eV": 1.01, "list_of_orders": [{"order": "parallel spins", "energy_meV_per_magnetic_atom": 0}, {"order": "spins opposed in 1/4 of the Eu1–Eu2 pairs at 4.15 Å, 1/4 of the Eu2–Eu2 pairs at 4.17 Å, half at 5.84 Å, half of the Eu1–Eu1 pairs at 5.89 Å and half of the Eu2–Eu2 pairs at 5.89 Å", "energy_meV_per_magnetic_atom": 14.1}, {"order": "spins opposed in 1/4 of the Eu1–Eu2 pairs at 4.15 Å, half of the Eu2–Eu2 pairs at 4.17 Å, none at 5.84 Å, 1/3 of the Eu1–Eu1 pairs at 5.89 Å and half of the Eu2–Eu2 pairs at 5.89 Å", "energy_meV_per_magnetic_atom": 16.9}, {"order": "spins opposed in half of the Eu1–Eu2 pairs at 4.15 Å, half of the Eu2–Eu2 pairs at 4.17 Å, all at 5.84 Å, all of the Eu1–Eu1 pairs at 5.89 Å and all of the Eu2–Eu2 pairs at 5.89 Å", "energy_meV_per_magnetic_atom": 27}]}, "ground_state": {"method": "r²SCAN+rVV10", "program": "dft", "energy_above_hull_meV_per_atom": 0}, "notes_on_the_results": {"notes": ["By their coarse meshes of k-points, the list's energies can be several meV off.", "The pairs that S bridges at over 140° are Eu–S–Eu at 5.84 Å (180°) and 5.89 Å (179 to 180°).", "This is the lowest state found from 14 collinear starts. The list's distances and energies, per Eu, are from rougher runs with fewer k-points, on the structure relaxed from parallel spins. With the two compared states relaxed and with the full k-points, the best other state of short period (spins opposed in half of the Eu1–Eu2 pairs at 4.15 Å, half of Eu2–Eu2 at 4.17 Å, all at 5.84 Å, all of Eu1–Eu1 at 5.89 Å and all of Eu2–Eu2 at 5.89 Å) lies 26 meV per Eu higher. An order that turns over less often, as with two layers up and two down, or unevenly, as with one spin in four, lies closer to parallel spins, at +13.6 meV per Eu with the full k-points, but isn't counted as the best other state. At least one more order whose period is longer than the shortest in its direction lies closer too, and isn't counted either. The list leaves out further states, from +22 up.", "It is a half-metal, with its gap in the minority spin. r²SCAN puts europium's filled 4f states too high, which often closes a gap, and then makes its magnetic order and spin polarisation unreliable. In that functional the crystal's electrons nearly fill whole bands, so the real one may well be a semiconductor.", "r²SCAN+rVV10 can choose the wrong magnetic order in a metal."]}}